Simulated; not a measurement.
{"series": "Adsorption of Cl on TiN(111), beyond DFT", "what_changes": "how the surface is ended", "about": "These values are gathered from the members' own records, and the series may have further members that aren't given here. A pair of members is compared in the methods that have both. The methods disagree on it if two put it in opposite orders, each by more than any stated margin, and it's otherwise too close to tell if one is within that margin. Signs are counted likewise. A percentage is null where the mean size is within the margin. Agreement between methods doesn't show that they're right.", "quantities": [{"quantity": "adsorption energy, in eV", "methods_and_checks": ["Plane-wave PAW DFT, with one adsorbate in a periodic slab's cell. A learned potential proposed the poses, r²SCAN+rVV10 relaxed the best, and the other functionals took its lowest structure, which they relaxed again on metals and left as it was elsewhere, so another form may be lower in them. Each value is for the lowest structure found in which the adsorbate stays whole, counted from the clean slab and the free adsorbate, and is negative for binding. A member that reacted in every start, or in effect in its lowest structure, is missing. Reactions weren't searched for and no barrier was calculated, so a member with no remark on a lower product may be only metastable too. Members can also differ in their cell, as each one's coverage shows, and unlike surfaces in their slab's thickness and in how fully they're ended. The methods beyond DFT are single points on r²SCAN+rVV10's structures. The RPA takes the whole slab and PBEsol's orbitals, and rSE adds renormalised single excitations. A CCSD(T)-corrected value is RPA+rSE's on the slab, or failing that r²SCAN+rVV10's, plus CCSD(T)'s difference from it on a capped cluster."], "members": [{"member": "TiN(111), with a full layer of NH in the places of the next N", "note": "1.1 per nm²; hydrogen-bonded; in r²SCAN+rVV10 its class is unchecked against measurements; in RPA its class is unchecked against measurements", "RPA": -2.31, "r²SCAN+rVV10": -3.0, "rev-vdW-DF2": -2.9, "vdW-DF2": -2.63}, {"member": "TiN(111), with a full layer of O in the places of the next N", "note": "1.1 per nm²; Cl bonded to the surface's Ti at 2.19 Å, with 3 Ti–N bonds of the slab opened; in r²SCAN+rVV10 its class is unchecked against measurements; in RPA its class is unchecked against measurements", "RPA": -2.85, "r²SCAN+rVV10": -3.53, "rev-vdW-DF2": -3.36, "vdW-DF2": -3.91, "RPBE": -3.37}, {"member": "TiN(111), with a full layer of O in the places of the next N, and H on one O in three", "note": "1.1 per nm²; Cl bonded to the surface's Ti at 2.22 Å, with 3 Ti–N bonds of the slab opened; in r²SCAN+rVV10 its class is unchecked against measurements; in RPA its class is unchecked against measurements", "RPA": -2.16, "r²SCAN+rVV10": -2.82, "rev-vdW-DF2": -2.69, "vdW-DF2": -3.22, "RPBE": -2.74}], "agreement": {"margin": 0.05, "all methods": {"on_each_member's_sign": {"agree": 3, "disagree": 0}, "on_each_pair's_order": {"agree": 2, "disagree": 1}}, "r²SCAN+rVV10 against RPA": {"on_each_member's_sign": {"agree": 3, "disagree": 0}, "on_each_pair's_order": {"agree": 3, "disagree": 0}, "mean_difference": -0.677, "mean_absolute_difference_as_percent_of_the_mean_size": 27.7, "mean_absolute_difference_in_changes_between_members_as_percent_of_their_mean_size": 4.3}, "rev-vdW-DF2 against RPA": {"on_each_member's_sign": {"agree": 3, "disagree": 0}, "on_each_pair's_order": {"agree": 3, "disagree": 0}, "mean_difference": -0.543, "mean_absolute_difference_as_percent_of_the_mean_size": 22.3, "mean_absolute_difference_in_changes_between_members_as_percent_of_their_mean_size": 11.6}, "vdW-DF2 against RPA": {"on_each_member's_sign": {"agree": 3, "disagree": 0}, "on_each_pair's_order": {"agree": 2, "disagree": 1}, "mean_difference": -0.813, "mean_absolute_difference_as_percent_of_the_mean_size": 33.3, "mean_absolute_difference_in_changes_between_members_as_percent_of_their_mean_size": 107.2}, "RPBE against RPA": {"on_each_member's_sign": {"agree": 2, "disagree": 0}, "on_each_pair's_order": {"agree": 1, "disagree": 0}, "mean_difference": -0.55, "mean_absolute_difference_as_percent_of_the_mean_size": 22.0, "mean_absolute_difference_in_changes_between_members_as_percent_of_their_mean_size": 8.7}}}]}